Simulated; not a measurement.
{"film": "amorphous Ga–Zn oxide (Ga:Zn = 1:2)", "defect": "one H in an oxygen vacancy", "series": "Single H atoms in oxygen vacancies in amorphous Ga–Zn oxide (Ga:Zn = 1:2), from site to site", "method": "Plane-wave PAW DFT in our DFT code, at the one k-point (¼, ¼, ¼) and at the film's own fixed lattice. r²SCAN found the structures, with the middle of a smooth cutoff at 330 eV in the searches and then at 540 eV. HSE06, DD-PBE0 and HISS are single points at those structures, at 510 eV. DD-PBE0 has 1/ε∞ = 0.302 of exact exchange, by the film's calculated ε∞, and HISS is a double range-separated hybrid. An even number of electrons was relaxed without spin, and then tested for a lower magnetic state in r²SCAN, but in the hybrids only at saddles with a narrow gap. \"HSE06, relaxed\" is no single point, but has each structure converged again in HSE06. At each charge DFT relaxed starting structures about the site, and for a full shell that stayed there a learned potential proposed more. The lowest form at the site was taken, which needn't be the lowest in the cell. Where hops were searched, it then settled, step by step, into any lower minimum that it reaches with its electrons kept, either over less than 0.2 eV or, if that minimum is no hop away, by a way no higher than its lowest hop. Values are for the settled form unless they say otherwise. Only forms with the H on metal were searched, and a hydroxyl beside trapped electrons may lie lower. Further electrons count as the defect's if a metal within 4.2 Å of the H has a good share of them, so their trap may be a new bond beside it. Some starts at −1 moved metals or an O by 1 to 3 Å to make room for one, and how fast such a form arises is unknown. The learned potential followed up only the first round of those starts, and only where that gave a new or lower form. A hop moves an O or H by over 1.5 Å to another site, or changes what an H is bonded to. It keeps any trapped electrons at every minimum and saddle on its way, and in r²SCAN has a barrier back of at least 0.15 eV. Its barrier is r²SCAN's highest saddle over the start, with no zero-point energy or correction for images. Where it has several, those within 0.1 eV of that one were tested too, and some lower ones, as where its prefactor is large. Its rate adds the waiting time over any of them that lengthens the wait by a quarter or more in some method. An untested one may still be the slowest. A rate is along that one way, and counts no time in any minimum but the start. A hop's end may fall further. A single hop may be undone, so these aren't the activation energies of diffusion. Climbing-image nudged elastic bands (NEBs) ran towards the likeliest neighbouring minima. A saddle was sought at each hump, and any that converged was relaxed down both sides, until saddles, or NEBs with no hump, joined the two ends, or a few rounds had run. The lowest hops found are given, with each sort of end in turn. Rates are from harmonic transition-state theory with quantum modes and no thermal expansion, times Skodje and Truhlar's tunnelling factor for a parabolic barrier. A prefactor is one saddle's rate divided by exp(−barrier/kT), so it includes the zero-point energy, which the barrier leaves out. Every method's rate has r²SCAN's prefactor, in which any other mode within 15 cm⁻¹ of zero counts as 15. The modes are the whole cell's, at the lower cutoff. Structures and charges are r²SCAN's. In, Ga and Zn count as bonded to O within 2.65, 2.35 and 2.5 Å, and to H within 2.45, 2.2 and 2.25. A bond to O is broken or made if it passes that by 0.15 Å on both sides. Coordinates are in Å from the O, the vacant site, the H or the middle of two H.", "film's_making": "The film is modelled by 7 cubic, periodic and stoichiometric cells of 156 atoms, with no surface and no hydrogen of their own. A learned potential cooled each from a melt, at 30 K/ps from 1,900 to 700 K, at no pressure. Most compositions were cooled more slowly, but those like this one then tend to crystallise. 1 more of this film's cells was dropped for beginning to crystallise. r²SCAN relaxed the cells to zero pressure, though a cube keeps a shear stress of about 1 GPa, and aged them: it put a vacancy (neutral, and +2) or a proton at each O, or a hydride beside each metal atom, relaxed, undid that and relaxed again, and kept any form that was over 0.04 eV lower with no O–O or metal–metal bond. A wider search can still find lower ones. A sputtered or ALD film isn't made so, and its structure may differ.", "known_errors": "At 34 sites r²SCAN's search was repeated with twice the effort and another seed. Of their 50 lowest barriers, 37 stayed within 0.05 eV. The rest moved by a median of 24%, and three several-fold, mostly as the defect began in another form. At the full cutoff and with opposite finite differences, 12 hops' r²SCAN prefactors moved by 0.08 of a decade (root mean square; 20%), but the harmonic approximation itself wasn't tested. Converged again in cells eight times as large, in r²SCAN at the lower cutoff, 61 barriers moved by 0.10 eV (root mean square; 12% of their mean), and most where the defect rearranges the film widely. Nine more had saddles whose filled level lay over r²SCAN's conduction edge or within 0.3 eV of it, and at least four of those ionised. Even with their electrons kept at the defect, the nine fell by 25% on average (17% in HSE06 at those structures), and two by over 75%. At the same structures, 31 r²SCAN barriers differed in VASP by 0.05 eV (root mean square; 6%). Against the RPA at the same structures, 36 barriers of defects with H were on average 12% lower in r²SCAN, and 7 to 8% in HSE06 and DD-PBE0, while HISS's scattered by 12%. For 24 of bare vacancies, the root mean square difference was 5% in HSE06 and DD-PBE0, 10% in r²SCAN and 14% in HISS.", "lab_check": "We found no measured barrier or rate that is known to be this defect's, so these values are unchecked. Models of films' anneals and transistors' drift that were built on like calculations have missed their tests against measurements.", "cell": {"atoms": "Ga24 Zn48 O84", "side_Å": 12.61, "film's_density_g/cm³": 5.14}, "site": "cell 3, site 96 (GaZn3), an O that was chosen at random, apart from its cell's others", "charges": [{"charge": "+1", "start": {"vacant_O_site_in_the_perfect_film": {"its_metals_(and_how_many_O_each_has)": "Ga at 1.88 Å (4 O), Zn at 1.95 Å (4 O), Zn at 2.00 Å (4 O), Zn at 2.13 Å (5 O)", "Bader_charge_e": -1.31, "electron's_potential_energy_over_the_mean_at_O_eV": 0.03}, "hydrogen_is": "H on metal", "hydrogen": [{"nearest_O_Å": 2.939, "its_metals": "Zn at 1.68 Å (3 O), Zn at 1.72 Å (3 O)", "Bader_charge_e": -0.44}]}, "search": "66 relaxations at neighbouring places, 43 NEBs and 52 saddles", "hops": [{"hop": "H moves among the metals", "saddles_on_the_way": 4, "H_moves_Å": [3.64], "film's_change": {"furthest_move": "O by 1.14 Å", "move_over_0.5_Å": "3 O and 4 Zn", "bonds_broken": "3 Zn–O", "bonds_made": "5 Zn–O"}, "saddle": {"its_unstable_mode_moves_most": "H", "hydrogen": [{"nearest_O_Å": 2.712, "its_metals": "Zn at 1.65 Å (3 O), Zn at 2.19 Å (3 O)", "Bader_charge_e": -0.44}], "atoms_within_3.5_Å_of_the_moving_H_xyz": "H 0.00 0.00 0.00; Zn 1.25 0.47 0.97; Zn -0.43 0.62 -2.06; O -0.25 -1.28 -2.38; O 2.67 0.21 -0.74; Zn -1.65 -1.98 -1.27; O 0.97 2.32 1.43; O 0.61 2.24 -1.83; Zn 2.29 -1.79 -0.78; Zn -2.98 0.04 1.00; O -2.76 -1.60 0.21; Zn 0.48 3.26 -0.14; O 2.12 -0.32 2.53", "imaginary_wavenumber_cm⁻¹": 65}, "end": {"hydrogen_is": "H on metal", "hydrogen": [{"nearest_O_Å": 2.62, "its_metals": "Zn at 1.66 Å (4 O), Zn at 1.81 Å (3 O)", "Bader_charge_e": -0.42}]}, "end_over_the_start_eV": {"r²SCAN": 0.4, "HSE06": 0.39, "DD-PBE0": 0.35, "HISS": 0.33, "HSE06, relaxed": 0.39}, "barrier_eV": {"r²SCAN": 0.94, "HSE06": 0.95, "DD-PBE0": 0.94, "HISS": 0.94, "HSE06, relaxed": 0.95}, "barrier's_range_across_methods": {"eV": 0.01, "percent_of_their_mean": 1}, "zero-point_change_eV": -0.02, "rates": {"100 °C": {"prefactor_THz": 2.6, "log10_of_the_rate_per_second": {"r²SCAN": -0.2, "HSE06": -0.4, "DD-PBE0": -0.2, "HISS": -0.3, "HSE06, relaxed": -0.4}, "range_in_decades": 0.2, "H's_rate_over_D's": 1.2}, "250 °C": {"prefactor_THz": 2.3, "log10_of_the_rate_per_second": {"r²SCAN": 3.4, "HSE06": 3.2, "DD-PBE0": 3.4, "HISS": 3.3, "HSE06, relaxed": 3.2}, "range_in_decades": 0.1, "H's_rate_over_D's": 1.1}, "400 °C": {"prefactor_THz": 2.2, "log10_of_the_rate_per_second": {"r²SCAN": 5.3, "HSE06": 5.3, "DD-PBE0": 5.3, "HISS": 5.3, "HSE06, relaxed": 5.3}, "range_in_decades": 0.1, "H's_rate_over_D's": 1.1}}}, {"hop": "H moves among the metals", "saddles_on_the_way": 1, "H_moves_Å": [3.55], "film's_change": {"furthest_move": "O by 1.05 Å", "move_over_0.5_Å": "3 O and 4 Zn", "bonds_broken": "3 Zn–O", "bonds_made": "3 Zn–O"}, "saddle": {"its_unstable_mode_moves_most": "H", "hydrogen": [{"nearest_O_Å": 2.568, "its_metals": "Zn at 1.57 Å (3 O), Zn at 1.95 Å (3 O)", "Bader_charge_e": -0.4}], "atoms_within_3.5_Å_of_the_moving_H_xyz": "H 0.00 0.00 0.00; Zn 0.56 0.79 -1.24; Zn 0.15 -1.84 0.65; O -1.64 -1.50 1.28; O 1.80 -1.30 1.31; Zn -1.95 0.25 1.88; O -0.83 0.51 -2.62; O 1.62 2.41 -0.93; Zn 2.36 0.40 2.04; O -2.87 -1.09 -1.42; O 2.31 0.55 -2.56", "imaginary_wavenumber_cm⁻¹": 74}, "end": {"hydrogen_is": "H on metal", "hydrogen": [{"nearest_O_Å": 2.406, "its_metals": "Zn at 1.60 Å (3 O), Zn at 1.91 Å (4 O), Zn at 1.99 Å (3 O)", "Bader_charge_e": -0.45}]}, "end_over_the_start_eV": {"r²SCAN": 0.84, "HSE06": 0.82, "DD-PBE0": 0.83, "HISS": 0.85, "HSE06, relaxed": 0.8}, "barrier_eV": {"r²SCAN": 1.39, "HSE06": 1.4, "DD-PBE0": 1.4, "HISS": 1.37, "HSE06, relaxed": 1.41}, "barrier's_range_across_methods": {"eV": 0.03, "percent_of_their_mean": 2}, "zero-point_change_eV": 0.01, "rates": {"100 °C": {"prefactor_THz": 4.7, "log10_of_the_rate_per_second": {"r²SCAN": -6.2, "HSE06": -6.2, "DD-PBE0": -6.3, "HISS": -5.9, "HSE06, relaxed": -6.3}, "range_in_decades": 0.5, "H's_rate_over_D's": 1.1}, "250 °C": {"prefactor_THz": 5.5, "log10_of_the_rate_per_second": {"r²SCAN": -0.7, "HSE06": -0.7, "DD-PBE0": -0.8, "HISS": -0.5, "HSE06, relaxed": -0.8}, "range_in_decades": 0.3, "H's_rate_over_D's": 1.1}, "400 °C": {"prefactor_THz": 6.0, "log10_of_the_rate_per_second": {"r²SCAN": 2.3, "HSE06": 2.3, "DD-PBE0": 2.3, "HISS": 2.5, "HSE06, relaxed": 2.2}, "range_in_decades": 0.3, "H's_rate_over_D's": 1.0}}}, {"hop": "from H on metal to a hydroxyl", "saddles_on_the_way": 3, "H_moves_Å": [2.66], "film's_change": {"furthest_move": "O by 1.16 Å", "move_over_0.5_Å": "6 O and 5 Zn", "bonds_broken": "5 Zn–O", "bonds_made": "1 Ga–O and 5 Zn–O"}, "saddle": {"its_unstable_mode_moves_most": "H", "hydrogen": [{"nearest_O_Å": 1.433, "next_O_Å": 2.88, "between_those_O_Å": 2.96, "nearest_O's_metals": "Zn at 1.92 Å (4 O), Ga at 1.96 Å (5 O), Zn at 2.20 Å (4 O)", "its_metals": "Zn at 2.01 Å (3 O), Zn at 2.21 Å (3 O)", "Bader_charge_e": 0.06}], "atoms_within_3.5_Å_of_the_moving_H_xyz": "H 0.00 0.00 0.00; O 0.44 -0.18 -1.35; Zn -0.51 -0.94 1.71; Zn -0.44 1.61 1.44; Zn 2.13 -0.87 -0.77; Ga -1.12 -1.10 -2.10; Zn -2.68 0.23 0.49; O -2.52 -0.21 -1.38; O 1.12 2.75 1.06; O -0.37 -2.84 1.34; O -2.19 2.14 0.83; O -0.35 -2.76 -1.57; O 3.10 0.81 -0.44; O -2.67 -1.52 1.48", "imaginary_wavenumber_cm⁻¹": 1371}, "end": {"hydrogen_is": "a hydroxyl", "hydrogen": [{"nearest_O_Å": 0.985, "next_O_Å": 1.87, "between_those_O_Å": 2.77, "nearest_O's_metals": "Zn at 1.98 Å (4 O), Ga at 2.04 Å (5 O), Zn at 2.14 Å (4 O)", "Bader_charge_e": 0.62}], "trapped_electrons": {"of_the_highest_filled_level": "Zn with 3 O has 17% (and gains 0.52 e), Zn with 3 O has 14% (and gains 0.41 e), Zn with 4 O has 10% (and gains 0.28 e)", "closest_of_those_metals": "Zn–Zn at 2.46 Å, against 2.90 in the perfect film"}}, "end_over_the_start_eV": {"r²SCAN": 0.1, "HSE06": 0.11, "DD-PBE0": 0.14, "HISS": 0.17}, "barrier_eV": {"r²SCAN": 1.52, "HSE06": 1.65, "DD-PBE0": 1.77, "HISS": 2.01, "HSE06, relaxed": 1.65}, "barrier's_range_across_methods": {"eV": 0.49, "percent_of_their_mean": 29}, "zero-point_change_eV": -0.11, "rates": {"100 °C": {"prefactor_THz": 210.0, "log10_of_the_rate_per_second": {"r²SCAN": -6.2, "HSE06": -8.0, "DD-PBE0": -9.6, "HISS": -12.8, "HSE06, relaxed": -7.9}, "range_in_decades": 6.6, "H's_rate_over_D's": 5.3}, "250 °C": {"prefactor_THz": 42.0, "log10_of_the_rate_per_second": {"r²SCAN": -1.0, "HSE06": -2.3, "DD-PBE0": -3.5, "HISS": -5.7, "HSE06, relaxed": -2.2}, "range_in_decades": 4.7, "H's_rate_over_D's": 2.4}, "400 °C": {"prefactor_THz": 24.0, "log10_of_the_rate_per_second": {"r²SCAN": 2.0, "HSE06": 1.0, "DD-PBE0": 0.1, "HISS": -1.7, "HSE06, relaxed": 1.0}, "range_in_decades": 3.7, "H's_rate_over_D's": 1.9}}, "notes": ["At the end, relaxing in HSE06 led to another structure, with a move of 0.6 Å, so that has no value."]}]}], "note_on_the_runs": "A run of rough relaxations has up to four, with the time of all and the steps of the longest.", "run_times": ["rough r²SCAN relaxations of a search, in our DFT code, 21 runs (156 atoms): 377 to 1,470 s each on 4 vCPUs (AMD EPYC, Intel Xeon).", "rough r²SCAN bands, with their saddles and descents, in our DFT code, 43 runs (156 atoms): 215 to 4,388 s each on 4 vCPUs (AMD EPYC, Intel Xeon).", "r²SCAN saddle search and single point, in our DFT code, 3 runs (156 atoms): 366 to 924 s each on 8 vCPUs (Intel Xeon).", "single points in HSE06, DD-PBE0, HISS, with the search for lower states, in our DFT code, 6 runs (156 atoms): 37 to 57 s each on one H100.", "HSE06 saddle search and single point, in our DFT code, 3 runs (156 atoms): 27 to 32 s each on one H100.", "r²SCAN relaxation and single point, in our DFT code, 3 runs (156 atoms): 293 to 424 s each on 8 vCPUs (Intel Xeon).", "HSE06 relaxation and single point, in our DFT code, 3 runs (156 atoms): 23 to 37 s each on one H100.", "the whole cell's rough r²SCAN force constants, by finite differences, in our DFT code, 4 runs (156 atoms): 158 to 184 s each on one H100."]}